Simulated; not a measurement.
{"formula": "Pd5Si3", "space_group": "C2/c", "property": "orbital make-up of the electronic states", "method": {"name": "r²SCAN, with Löwdin's projections of the states", "program": "our DFT code", "known_error": "In our tests on 61 crystals, our DFT code and VASP agreed within 0.05 eV on a centre and 1 point on a share nine times in ten, but another choice of orbitals often changes a share by 10 to 60% of itself, and typically moves a centre by 0.1 eV, or by 0.3 for an early metal's d and 0.7 for a metal's p."}, "notes": ["Our DFT code projects the states on free atoms' orbitals, made orthogonal by Löwdin's method, and our own script averages over energy, so counts and shares are approximate.", "A shell's centre is the mean energy of the middle 80% of its filled states, over all its element's atoms, and its marks are the means around their 10% and 90% points. Its count includes its share of the bonds, so a formally empty shell has one too.", "Energies are from the Fermi level, and states are counted down to −12 eV, or −17 for Si 3p. A shell may have gaps between its marks, so its centre is a mean and needn't be a level. Weight in a distant band can pull a mark far out, and the centre too.", "Densities of states are of both spins, and are converged to about 5%, except beside narrow peaks and in dips. Those at the Fermi level are averaged over about 0.1 eV, so beside a steep edge they take in its tail.", "The rest of the states lies in shells that aren't named, such as most elements' outer s, or in no orbital, as between the atoms. Most metals' empty p shells aren't projected on, so their neighbours' counts and shares take in part of that weight."], "caution": "The crystal's structure or ground state is in some doubt; see the notes after the results.", "structure": {"cell": {"a": 11.597, "b": 7.245, "c": 6.68, "beta": 124.63}, "sites": [["Pd", "4c", 0.25, 0.25, 0], ["Pd", "8f", 0.0745, 0.1648, 0.1405], ["Pd", "8f", 0.1385, 0.4349, 0.5519], ["Si", "4e", 0, 0.6702, 0.25], ["Si", "8f", 0.1853, 0.0982, 0.5767]], "relaxed_in": "r²SCAN", "starting_structure": "a guess, made by putting other elements into another crystal's structure, and relaxing or resizing it with learned potentials"}, "values": {"filled_shells": {"Pd 4d": {"electrons_per_atom": 9.3, "centre_eV": -3.94, "lower_mark_eV": -6.2, "upper_mark_eV": -2.0}, "Si 3p": {"electrons_per_atom": 2.7, "centre_eV": -4.44, "lower_mark_eV": -7.0, "upper_mark_eV": -0.8}}, "states_at_the_fermi_level_per_eV_per_atom": 0.26, "mean_states_per_eV_per_atom_in_ranges_from_the_fermi_level": {"−1.5 to 0 eV": 0.38, "−0.3 to 0 eV": 0.34, "0 to 0.3 eV": 0.25, "0 to 1.5 eV": 0.29}, "shares_at_the_fermi_level_percent": {"Si 3p": 43, "Pd 4d": 41, "the rest": 15}, "states_at_the_fermi_level_per_eV_per_atom_of_its_element": {"Pd 4d": 0.17, "Si 3p": 0.3}}, "ground_state": {"method": "r²SCAN", "program": "our DFT code", "energy_above_hull_meV_per_atom": 105, "magnetic_order": "none"}, "notes_on_the_results": {"notes": ["Within 1.5 eV of the Fermi level the density of states, per eV and atom and averaged over about 0.1 eV, is highest (0.55) at the lower end of that range. Within 1.5 eV of the Fermi level it is lowest (0.24) at +0.10 eV.", "The remaining notes are on the crystal's structure and ground state.", "Another structure of this formula, one built by analogy with a form of Pd₅Pb₃, in space group C2, lies 8 meV per atom below the crystal."]}, "run_times": {"this_property": ["Our DFT code, r²SCAN single point with density of states (16 atoms, 252 k-points, 12×12×12 k-mesh for the density of states): 69 s on 16 vCPUs (AMD EPYC)."]}}